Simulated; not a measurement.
{"formula": "Mg4B6O13", "space_group": "I-43m", "property": "dielectric response", "method": {"name": "r²SCAN perturbation theory, at 0 K", "program": "dft", "known_error": "In our tests against measurements, in r²SCAN, electronic permittivities of main-group and closed-shell compounds were typically 4% too high (65 crystals), and static ones under 20 were 4% off (85, mostly measured at room temperature)."}, "notes": ["The indices and the reflectance, at normal incidence, hold well below the gap and above the vibrations, and the polarisability is by Clausius and Mossotti's relation.", "Tensors have x along a and y in the plane of a and b, and a Born tensor is that of the atom at its site's listed position, with a row for each direction of the field. An element's sites are numbered in the structure's order.", "The listed frequencies are harmonic, at Γ and transverse, with each degenerate set given once. Stability away from Γ wasn't calculated.", "The static permittivity is for a cell that keeps its shape, so it leaves out any part from a piezoelectric strain.", "The remaining notes are on the crystal's structure and ground state.", "The gap in r²SCAN is typically 20 to 30% too narrow, by our tests."], "values": {"static_permittivity": 6.75, "electronic_permittivity": 2.71, "ionic_permittivity": 4.03, "refractive_index": 1.65, "principal_refractive_indices": [1.648, 1.648, 1.648], "birefringence": 0.0, "reflectance_below_the_gap": 0.06, "electronic_polarisability_Å3_per_formula_unit": 18.2, "static_permittivity_tensor": [[6.75, 0, 0], [0, 6.75, 0], [0, 0, 6.75]], "electronic_permittivity_tensor": [[2.71, 0, 0], [0, 2.71, 0], [0, 0, 2.71]], "born_charges_e": [{"site": "Mg", "mean": 1.99, "tensor": [[1.99, -0.03, -0.03], [-0.03, 1.99, -0.03], [-0.03, -0.03, 1.99]]}, {"site": "B", "mean": 2.46, "tensor": [[2.58, 0, 0], [0, 2.4, 0.18], [0, -0.18, 2.4]]}, {"site": "O1", "mean": -1.78}, {"site": "O2", "mean": -1.74, "tensor": [[-1.87, 0.68, 0.08], [0.68, -1.87, 0.08], [0.01, 0.01, -1.5]]}], "infrared_active_frequencies_cm-1": [204, 296, 336, 466, 514, 663, 724, 897, 1050, 1089], "permittivity_that_each_adds": [1.3, 0.24, 0.23, 0.18, 0.35, 0.02, 0.29, 1.27, 0.01, 0.13], "other_optical_frequencies_cm-1": [152, 314, 327, 348, 418, 423, 478, 483, 676, 734, 740, 813, 848, 875, 909, 1091, 1098], "highest_polar_longitudinal_frequency_cm-1": 1194}, "structure": {"cell": {"a": 7.48}, "sites": [["Mg", "8c", 0.1552, 0.1552, 0.1552], ["B", "12d", 0.25, 0.5, 0], ["O", "2a", 0, 0, 0], ["O", "24g", 0.1408, 0.1408, 0.4164]], "relaxed_in": "r²SCAN", "starting_structure": "a guess, made by putting other elements into another crystal's structure, and relaxing or resizing it with learned potentials"}, "ground_state": {"method": "r²SCAN", "program": "dft", "energy_above_hull_meV_per_atom": 19, "magnetic_order": "none"}, "notes_on_the_results": {"notes": ["Of the 4.03 that the ions add to the mean permittivity, 1.30 comes from the vibration at 204 cm⁻¹ (kinetic energy 75% O and 21% Mg), 1.27 from that at 897 cm⁻¹ (51% B and 49% O) and 0.35 from that at 514 cm⁻¹ (66% O and 29% Mg). The polar vibrations' mean frequency, weighted by what each adds and taken over inverse squares, is 315 cm⁻¹.", "The lowest optical vibration's kinetic energy is 51% O and 43% Mg, and the highest one's 51% B and 48% O."]}, "run_times": {"this_property": ["r²SCAN DFPT Γ-point phonons, permittivity and Born charges with their ground state (23 atoms, 4×4×4 k-mesh, further k-points of its own for the field's response): 23 s on 16 vCPUs (Intel Xeon)."]}}